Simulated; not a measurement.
{"formula": "LiCm2IrO6", "space_group": "P2_1/c", "property": "plasma frequency and Fermi velocity", "method": {"name": "r²SCAN", "program": "The DFT code and BoltzTraP2 26.3.1", "known_error": "In our tests on 28 metals, its plasma frequencies missed the measured ones by 13% in the median and were mostly too high, most of all in the magnets Fe and FeSn, at 1.7 and 2.6 times the measured."}, "notes": ["BoltzTraP2 interpolated the bands from 649 irreducible k-points. The sums over the Fermi surface are at 300 K, without spin–orbit coupling. The plasma frequency is Drude's, unscreened. All electrons are taken to have one mean free path λ, which isn't calculated. Correlations that make electrons heavier are left out.", "In reality an actinide's 5f bands are much changed by spin–orbit coupling and by correlation, which are left out, so these figures are only a rough guide wherever those bands reach the Fermi level.", "These are the figures of the magnetic order that is given, and can change much with that order.", "The remaining notes are on the crystal's structure and ground state.", "Nearly all the compounds of Cm from which the hull is built are copies of like elements' compounds, so a missing competing phase is likelier than usual.", "The ground state's two gaps alone don't show whether spin–orbit coupling has inverted the bands.", "Without a U, r²SCAN can turn an insulating oxide or halide with moments into a metal.", "The magnetic orders were compared without spin–orbit coupling, which is strong on Ir, and can change which is lowest.", "r²SCAN can give a metal moments that are too large, or that the real one lacks, and can choose the wrong order."], "caution": "Some of these results are doubtful; see the notes after them.", "structure": {"cell": {"a": 5.351, "b": 5.762, "c": 9.275, "beta": 123.91}, "sites": [["Li", "2a", 0, 0, 0], ["Cm", "4e", 0.2278, 0.076, 0.7459], ["Ir", "2d", 0.5, 0, 0.5], ["O", "4e", 0.1451, 0.1852, 0.4508], ["O", "4e", 0.2749, 0.7117, 0.4465], ["O", "4e", 0.3537, 0.0331, 0.2509]], "relaxed_in": "r²SCAN", "starting_structure": "a guess, made by putting other elements into another crystal's structure, with its cell estimated from like compounds, by learned potentials and a fit to DFT's volumes"}, "values": {"plasma_frequency_eV": 0.52, "rms_fermi_velocity_1e5_m_per_s": 0.98, "resistivity_times_mean_free_path_1e-16_ohm_m2": 202, "lowest_plasma_frequency_eV": 0.33, "highest_plasma_frequency_eV": 0.63, "resistivity_times_mean_free_path_along_best_axis_1e-16_ohm_m2": 158, "resistivity_times_mean_free_path_along_worst_axis_1e-16_ohm_m2": 372, "spin_polarisation_of_current_percent": 100}, "ground_state": {"method": "r²SCAN", "program": "dft", "energy_above_hull_meV_per_atom": 0, "magnetic_order": "ferrimagnetic"}, "notes_on_the_results": {"notes": ["The plasma frequency is 0.63 eV at 8° from the normal to the ab plane, 0.54 along b and 0.33 at 8° from a, with a root mean square of 0.52.", "The resistivity times λ is 158 × 10⁻¹⁶ Ω m² at 10° from the normal to the ab plane, 170 along b and 372 at 10° from a, with a harmonic mean of 202.", "The mean plasma frequency is 0.52 eV for the majority spin and 0.00 eV for the minority spin, which add in squares. In these sums the two spins have 0.13 and 0.00 states per eV and atom. With one relaxation time, the current's spin polarisation is 100%, in favour of the majority spin.", "In this method it has few carriers, whose number rests on a slight overlap of the bands, so these figures are only rough."]}, "run_times": {"this_property": ["r²SCAN single point with band energies, 6 runs (20 atoms, 420 k-points, spin-polarised): from 2.1 min (bands at 320 k-points) to 4.6 min (bands at 325 k-points) on 16 vCPUs (Intel Xeon), summing to 19 min.", "BoltzTraP2, band interpolation and Boltzmann transport, 3 runs (20 atoms, 8 bands): from 2 s (95 irreducible k-points) to 4 s (649 irreducible k-points) on 4 vCPUs (AMD EPYC), summing to 9 s.", "Together these used 5.2 vCPU-hours."]}}